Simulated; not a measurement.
{"property": "how strain changes a point defect's energies", "host": "4H-SiC", "formula": "SiC", "defect": "N on a site of C paired with an interstitial F", "symbol": "N_C–F_i", "method": "Plane-wave PAW DFT, in a supercell of 160 sites with one k-point away from Γ, Gaussian smearing of 0.01 eV and no symmetry, at 0 K and without vibrations, dispersion or spin–orbit coupling. Each charge starts from its own lowest site, structure and spin, which a search of many sites, rebonded shapes and random moves had found in r²SCAN and HSE06, without strain and with an older build. HSE06 relaxed the atoms to 0.005 eV/Å without strain, and to 0.01 at each strain of the series. DD-r²SCAN and r²SCAN each moved the atoms again, without strain. Each method has its own lattice and elastic constants, and its cutoff's middle is 510 eV in HSE06, 570 eV in DD-r²SCAN and 570 eV in r²SCAN. DD-r²SCAN is a dielectric-dependent global hybrid on r²SCAN, whose 15.1% of exact exchange is the inverse of r²SCAN's optical permittivity. G₀W₀ gives only the slope of the host's gap, on r²SCAN's orbitals and lattice and among 6×6×2 k-points. Each relaxed cell was searched for lower electronic states. A strained one starts from the unstrained structure and magnetic order, so another form may come lower under strain. Dipoles come from the stress less the perfect supercell's, averaged over the defect's own symmetry. Charged formation energies have Kumagai and Oba's correction, with r²SCAN's static permittivity and its slope in the strain. Their dipoles take the band edge's own slope, in place of the program's estimated offset.", "known_error": "Against measurements, and as a share of their mean size, HSE06 missed the volumes of 12 dopants in Si, Ge, GaAs and diamond by 20% on average, the pressure shifts of 16 levels in Si, Ge, GaAs and InP by 19%, and the traceless dipoles of 6 defects in Si and diamond by 26%, with every clear sign right. Most of those levels' shifts are largely the band's own. No other host was checked, and so no oxide or nitride.", "definitions": "Strain and stress are positive in tension. The conventional cell's a lies along x and its b in the plane of x and y, and tensors are listed as xx, yy, zz, yz, xz and xy. The elastic dipole is minus the formation energy's slope in the strain, with the atoms' chemical potentials fixed. The relaxation volume is that energy's slope in the pressure, where 1 Å³ is 6.24 meV/GPa. It's the crystal's change of volume at a fixed number of sites. An atom's listed neighbours are only its nearest, and may leave out bonds that are over about a tenth longer. A charged defect's values depend on where its electrons go, and have the Fermi level tied to the valence band's top unless they name the conduction band. Where a strain splits either edge, dipoles and slopes take its mean, while the series takes the highest valence state and the lowest conduction one. Under biaxial strain the crystal is a film on the named plane with a free face, and under uniaxial stress a bar along the named direction with free sides, both by linear elasticity. Slopes are for the printed orientation under each equivalent plane or direction. The series takes at each sign the one that lowers the energy most, as if the defect could turn. Each charge is oriented and turned by itself, so the difference of two charges' printed slopes needn't be a level's. The values hold only for the printed form and its copies under the host's symmetry. Any form on an unlike site or along an unlike bond (basal instead of along c, or the reverse) wasn't strained, though it can lie close in energy and have slopes of the other sign.", "notes": ["At the charge +2: In the search this pair lay above its separated parts at every Fermi level, so it isn't bound, and would last only while they can't move."], "host_crystal": {"space_group": "P6_3mc", "a_b_c_Å": {"HSE06": [3.073, 3.073, 10.056], "DD-r²SCAN": [3.069, 3.069, 10.048], "r²SCAN": [3.078, 3.078, 10.077]}, "volume_per_atom_Å3": {"HSE06": 10.28, "DD-r²SCAN": 10.25, "r²SCAN": 10.33}, "bulk_modulus_GPa": {"HSE06": 232, "DD-r²SCAN": 235, "r²SCAN": 227}, "elastic_constants_in_HSE06_GPa": {"C11": 528, "C12": 115, "C13": 57, "C33": 577, "C44": 171, "C66": 207}, "band_gap_eV": {"HSE06": 3.15, "DD-r²SCAN": 3.51, "r²SCAN": 2.61}, "gap_under_pressure_meV_per_GPa": {"HSE06": 2.3, "DD-r²SCAN": 3.0, "r²SCAN": 2.3, "G₀W₀": 4.4}, "dipole_to_add_per_unit_charge_for_the_conduction_band_in_HSE06_eV": [-2.6, -2.6, 6.8, 0.0, 0.0, 0.0]}, "states": [{"charge": 2, "net_spin_μB": 0, "structure_in_HSE06": {"point_group_within_0.1_Å": "m", "in_words": "One F lies between the sites, with 1 C at 1.49 Å and 1 Si at 1.69 Å. One N has 4 Si at 1.83 to 1.94 Å, and lies 0.21 Å from a site of C, which in the perfect crystal has 4 neighbours at a mean 1.88 Å. One Si has 1 F at 1.69 Å, 2 C at 1.81 Å and 1 N at 1.85 Å, and lies 0.72 Å from a site of Si, which in the perfect crystal has 4 neighbours at a mean 1.88 Å. The host's other largest moves are C by 0.45 Å.", "nearest_atoms_Å": ["Si -0.66 -0.38 -0.51", "F -0.28 -0.17 1.12", "N 0.94 0.55 -0.61", "C -0.66 -0.38 2.55", "C -0.65 -2.19 -0.52", "C -2.22 0.54 -0.51", "Si 0.96 0.56 -2.44", "Si 2.43 -0.39 0.19", "Si 0.88 2.30 0.19"]}, "Bader_charges_and_volumes_in_HSE06": "F -0.82 e and 8.8 Å³; N -2.37 e and 13.8 Å³; Si +3.00 e and 3.6 Å³; the perfect host's C -2.86 e and 16.3 Å³; the perfect host's Si +2.86 e and 4.3 Å³", "elastic_dipole_eV": {"HSE06": [6.1, 5.9, 18.5, 0.0, -0.1, 0.2], "DD-r²SCAN": [5.9, 5.6, 18.8, -0.1, -0.1, 0.3], "r²SCAN": [6.4, 6.1, 18.9, -0.1, -0.1, 0.3]}, "relaxation_volume_Å3": {"HSE06": 7.0, "DD-r²SCAN": 6.9, "r²SCAN": 7.4}, "relaxation_volume_with_the_Fermi_level_at_the_conduction_band_Å3": {"HSE06": 7.8, "DD-r²SCAN": 7.9, "r²SCAN": 8.1}, "slopes_of_the_formation_energy": {"meV_per_%_of_biaxial_strain": {"(0 0 1)": {"HSE06": -83, "DD-r²SCAN": -81, "r²SCAN": -91}}, "meV_per_%_of_strain_under_uniaxial_stress": {"[1 0 0], [1 1 0]": {"HSE06": -34, "DD-r²SCAN": -34, "r²SCAN": -38}, "[0 1 0]": {"HSE06": -30, "DD-r²SCAN": -29, "r²SCAN": -33}}}}, {"charge": 0, "net_spin_μB": 0, "structure_in_HSE06": {"point_group_within_0.1_Å": "m", "in_words": "One F lies between the sites, with 2 Si at 1.79 Å and 1 Si at 1.98 Å. One N has 2 Si at 1.82 to 1.83 Å and 2 Si at 2.00 to 2.01 Å, and lies 0.16 Å from a site of C, which in the perfect crystal has 4 neighbours at a mean 1.88 Å.", "nearest_atoms_Å": ["F -0.77 -0.45 0.65", "N 0.77 0.45 -0.65", "Si 0.63 -1.41 0.10", "Si -0.91 1.25 0.10", "Si 2.23 1.29 0.05", "Si 0.69 0.40 -2.47", "Si -2.41 -1.39 0.06"]}, "Bader_charges_and_volumes_in_HSE06": "F -1.00 e and 7.4 Å³; N -2.34 e and 14.0 Å³", "elastic_dipole_eV": {"HSE06": [8.4, 8.8, 7.8, 0.3, 0.4, -0.4], "DD-r²SCAN": [8.5, 8.9, 7.9, 0.3, 0.5, -0.3], "r²SCAN": [8.7, 9.1, 8.0, 0.2, 0.4, -0.4]}, "relaxation_volume_Å3": {"HSE06": 5.7, "DD-r²SCAN": 5.8, "r²SCAN": 6.1}, "slopes_of_the_formation_energy": {"meV_per_%_of_biaxial_strain": {"(0 0 1)": {"HSE06": -156, "DD-r²SCAN": -160, "r²SCAN": -163}}, "meV_per_%_of_strain_under_uniaxial_stress": {"[1 0 0], [1 1 0]": {"HSE06": -59, "DD-r²SCAN": -61, "r²SCAN": -63}, "[0 1 0]": {"HSE06": -67, "DD-r²SCAN": -68, "r²SCAN": -70}}}}], "levels": [{"transition": "(+2/0)", "notes": ["These charges' lowest forms are different centres, on unlike sites. So this level and its shifts hold only if the defect can move from one to the other.", "In r²SCAN it lies outside the gap."], "above_the_valence_band_eV": {"HSE06": 0.41, "DD-r²SCAN": 0.49, "r²SCAN": -0.02}, "growth_of_its_distance_from_the_valence_band_meV_per_GPa": {"HSE06": -4, "DD-r²SCAN": -4, "r²SCAN": -4}, "growth_of_its_distance_from_the_conduction_band_meV_per_GPa": {"HSE06": 6, "DD-r²SCAN": 7, "r²SCAN": 7}}], "agreement_of_the_methods": "Each of the defect's volumes and slopes has 3 methods. Of the 11 that aren't close to zero, they agree on every sign, and their range is a median 6% of the largest size. They agree on the order of the charges' volumes.", "series_in_HSE06": {"hydrostatic_pressure": {"volume_change_%": [-1.5, 0.0, 1.5], "pressure_GPa": [3.6, 0.0, -3.38], "band_gap_eV": [3.153, 3.146, 3.138], "charge_+2": {"change_in_formation_energy_meV": [156, 0, -151], "the_same_at_the_conduction_band_meV": [170, 0, -167], "mean_distance_from_F_to_its_1_nearest_C_Å": [1.48, 1.486, 1.492], "mean_distance_from_N_to_its_4_nearest_Si_Å": [1.877, 1.887, 1.897]}, "charge_0": {"change_in_formation_energy_meV": [127, 0, -122], "mean_distance_from_F_to_its_3_nearest_Si_Å": [1.848, 1.856, 1.863], "mean_distance_from_N_to_its_4_nearest_Si_Å": [1.905, 1.915, 1.925]}, "(+2/0)_between_different_centres_above_the_valence_band_eV": [0.394, 0.408, 0.423]}, "biaxial_strain_on_(0 0 1)": {"strain_%": [-2.0, -1.0, 0.0, 1.0, 2.0], "stress_GPa": [-13.7, -6.58, 0.0, 6.06, 11.62], "volume_change_per_unit_strain": 1.8, "band_gap_eV": [2.986, 3.073, 3.146, 3.145, 3.042], "rise_of_the_valence_top_beyond_its_mean_slope_meV": [13, 3, 0, 64, 161], "charge_+2": {"change_in_formation_energy_meV": [189, 89, 0, 39, 141], "the_same_at_the_conduction_band_meV": [-131, -57, 0, 37, -67], "mean_distance_from_F_to_its_1_nearest_C_Å": [1.484, 1.485, 1.486, 1.487, 1.488], "mean_distance_from_N_to_its_4_nearest_Si_Å": [1.864, 1.875, 1.887, 1.899, 1.912]}, "charge_0": {"change_in_formation_energy_meV": [311, 156, 0, -156, -314], "mean_distance_from_F_to_its_3_nearest_Si_Å": [1.833, 1.844, 1.856, 1.867, 1.878], "mean_distance_from_N_to_its_4_nearest_Si_Å": [1.889, 1.902, 1.915, 1.928, 1.941]}, "(+2/0)_between_different_centres_above_the_valence_band_eV": [0.47, 0.442, 0.408, 0.311, 0.181]}, "uniaxial_stress_along_[1 0 0]_unless_another_is_named": {"strain_%": [-1.0, 0.0, 1.0], "stress_GPa": [-5.12, 0.0, 4.87], "volume_change_per_unit_strain": 0.71, "band_gap_eV": [3.04, 3.146, 3.069], "rise_of_the_valence_top_beyond_its_mean_slope_meV": [55, 0, 50], "charge_+2": {"direction": ["[0 1 0]", null, "[1 0 0]"], "change_in_formation_energy_meV": [138, 0, 62], "the_same_at_the_conduction_band_meV": [-75, 0, -92], "mean_distance_from_F_to_its_1_nearest_C_Å": [1.488, 1.486, 1.488], "mean_distance_from_N_to_its_4_nearest_Si_Å": [1.882, 1.887, 1.892]}, "charge_0": {"direction": ["[1 0 0]", null, "[0 1 0]"], "change_in_formation_energy_meV": [58, 0, -67], "mean_distance_from_F_to_its_3_nearest_Si_Å": [1.852, 1.856, 1.861], "mean_distance_from_N_to_its_4_nearest_Si_Å": [1.91, 1.915, 1.92]}, "(+2/0)_between_different_centres_above_the_valence_band_eV": [0.368, 0.408, 0.344]}}, "run_times": ["HSE06 relaxation and search for lower states of the perfect supercell, in the DFT code (160 atoms): 21 s on one H100.", "HSE06 relaxation and search for lower states, in the DFT code, 2 runs (161 atoms): 28 to 40 s each on one H100.", "HSE06 relaxations and searches for lower states under strain of the perfect supercell, in the DFT code, 4 runs (160 atoms): 33 to 60 s each on one H200.", "HSE06 relaxations and searches for lower states under strain, in the DFT code, 2 runs (161 atoms): 129 to 191 s each on one H100.", "DD-r²SCAN relaxation and search for lower states of the perfect supercell, in the DFT code (160 atoms): 26 s on one H100.", "DD-r²SCAN relaxation and search for lower states, in the DFT code, 2 runs (161 atoms): 30 to 31 s each on one H100.", "r²SCAN relaxation and search for lower states of the perfect supercell, in the DFT code (160 atoms): 89 s on 8 vCPUs (AMD EPYC).", "r²SCAN relaxation and search for lower states, in the DFT code, 2 runs (161 atoms): 211 to 354 s each on 8 vCPUs (Intel Xeon)."]}